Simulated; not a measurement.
{"material": "I4₁/amd YVO₄(100) on Fm-3m HfO₂(111)", "family": "junctions of semiconductors and insulators", "design": {"substrate": "HfO2 Fm-3m", "film": "YVO4", "fit": 1}, "method": "One abrupt interface between two stoichiometric slabs in vacuum, at 0 K, with the film strained to the substrate. Indices are on the axes of each space group's standard setting. Each crystal was relaxed beforehand in r²SCAN+rVV10 in VASP. The learned potential PET-MAD ranked its faces and endings, and with D3 chose the arrangement, and but for magnetic metals and some other magnets set the film's thinning and inner displacements and each slab's far face, which DFT holds as they are. r²SCAN+rVV10 in our DFT code (PAW, 480 eV, dipole correction) relaxed up to 6 Å on each side of the interface, and the same atoms of each slab alone, for up to three pairs of endings. The values are those of the pair with the highest work of separation less the cost of its two cuts, which is the potential's less what the bare slabs gain in DFT. Band edges are those of the unstrained bulk crystals in HSE06, plus any spin–orbit shift from r²SCAN in VASP, lined up by the atoms' potentials in each slab's middle, and followed to the interface along any field there.", "check_against_measurements": {"summary": "The valence offsets were compared with published measurements on 103 pairs, whatever face was measured, and the conduction offsets on 40, many of them derived from measured gaps. They were 0.91 and 0.93 eV off (root mean square). Half of the valence offsets were within 0.38 eV, but 19 missed by over 1 eV, and the worst by 3.9 eV. Sorted afterwards, those with a face that is said to be made neutral by a partly filled plane, or with a warning of a field, did no better than predicting no change, and those with a gap of over 6 eV were about 1.2 eV off. The work and the dipole are unchecked. About a fifth of the library was added after this comparison: most of its magnets, ordered alloys and semimetals, every crystal of over 24 atoms, and those with Pr, Nd or a noble gas.", "properties": {"valence offset": {"bar": "missed, with a mean error in a change of 0.92 eV, against a bar of 0.35 and 1.76 for predicting no change", "least_change_taken_as_resolved": "0.95 eV"}, "conduction offset": {"bar": "missed, with a mean error in a change of 0.70 eV, against a bar of 0.35 and 1.42 for predicting no change", "least_change_taken_as_resolved": "0.95 eV"}}}, "known_limit": "Our DFT code often warns that a k-mesh, which is shifted off Γ, lacks the crystal's symmetry. For 107 bulk crystals with that warning, the HSE06 gaps were within 0.1 eV of VASP's. Its effect on the slabs is untested.", "warnings": ["Nothing tests how far the two crystals would react in time, or whether this interface could be grown. Other faces, endings or oxygen contents can give very different values."], "substrate": {"formula": "HfO2", "space_group": "Fm-3m", "lattice_lengths_A": [5.038, 5.038, 5.038], "face": "(111)", "cells_in_the_ending": 1, "outer_planes_before_relaxing": "O, Hf at 0.7 Å, O at 1.5 Å, O at 2.9 Å", "on_the_relaxed_bare_face": "each element's outermost atom lies at a depth of 0.0 Å for O and 0.8 Å for Hf", "hse06_gap_eV": 5.43, "r2scan_rvv10_gap_without_spin_orbit_coupling_eV": 4.29, "spin_orbit_coupling_included": true, "bare_ionisation_energy_eV": 7.87, "bare_electron_affinity_eV": 2.44}, "film": {"formula": "YVO4", "space_group": "I4_1/amd", "lattice_lengths_A": [7.104, 7.104, 6.284], "face": "(100)", "cells_in_the_ending": 1, "outer_planes_before_relaxing": "O₂, Y₂V₂O₄ at 1.3 Å, O₂ at 2.6 Å", "on_the_relaxed_bare_face": "each element's outermost atom lies at a depth of 0.0 Å for O, 1.2 Å for V and 1.3 Å for Y", "note": "The lattice lengths are the unstrained crystal's, and the bare levels the strained film's.", "hse06_gap_eV": 4.45, "r2scan_rvv10_gap_without_spin_orbit_coupling_eV": 3.3, "spin_orbit_coupling_included": true, "bare_ionisation_energy_eV": 8.7, "bare_electron_affinity_eV": 4.25}, "fit": "1 cell of YVO₄(100) on 4 of HfO₂(111), with [001] along [1-21], in 44.0 Å² and 156 atoms; the film is strained by +0.3% and −1.8% in the plane and +0.7% along its normal", "values": {"valence_offset_eV": -0.49, "conduction_offset_eV": -1.47, "work_of_separation_J_per_m2": 1.21, "shortest_distance_across_A": 2.12, "interface_dipole_eV": 0.34, "alignment": "staggered (type II), with the lower conduction edge in YVO₄ and the higher valence edge in HfO₂"}, "standard_errors": {}, "definitions": {"valence_offset_eV": "The film's valence edge less the substrate's.", "conduction_offset_eV": "The film's conduction edge less the substrate's.", "work_of_separation_J_per_m2": "The energy to part the interface into two relaxed slabs, with the film still strained.", "shortest_distance_across_A": "The shortest distance between an atom of the substrate and one of the film.", "interface_dipole_eV": "How far joining raises the film's levels against the substrate's, from where a common vacuum level puts them."}, "search": ["the learned potential PET-MAD, with D3's dispersion, relaxed 32 placings, and has a work of separation of 1.20 J/m² for this one", "HfO₂ ends, before relaxing and in one cell of its face, in O, Hf at 0.7 Å, O at 1.5 Å, O at 2.9 Å", "YVO₄ ends, before relaxing and in one cell of its face, in O₂, Y₂V₂O₄ at 1.3 Å, O₂ at 2.6 Å"], "other_endings": [], "bonding": "shortest distance across 2.12 Å (O–Hf, the film's atom first); contacts within 1.17 times their covalent radii and 0.7 Å of both atoms' shortest: O–Hf 4.5 per nm² at 2.12–2.15 Å, Y–O 4.5 per nm² at 2.35–2.37 Å", "structure": {"cell_A": [[0.0, 6.17, 0.0], [-7.125, 0.0, 0.0], [0.0, 0.0, 56.0]], "symbols": "O Hf O O Hf O O Hf O O Hf O O Hf O O Hf O O Hf O O Hf O O Hf O O Hf O O Hf O O Hf O O Hf O O Hf O O Hf O O Hf O O Hf O O Hf O O Hf O O Hf O O Hf O O Hf O O Hf O O Hf O O Hf O O Hf O O Hf O O Hf O O O Y Y V V O O O O O O O O Y Y V V O O O O O O O O Y Y V V O O O O O O O O Y Y V V O O O O O O O O Y Y V V O O O O O O O O Y Y V V O O O O O O", "substrate_atoms": 84, "positions_from_the_learned_potential_A": [[-3.56, 2.06, 7.59], [-3.57, 6.16, 8.39], [-1.78, 1.03, 9.12], [-3.56, 6.17, 10.53], [-1.79, 1.03, 11.27], [-3.56, 2.06, 12.0], [-1.78, 1.03, 13.46], [-3.56, 2.06, 14.19], [-3.56, 0.0, 14.92], [-3.56, 2.06, 16.37], [-3.56, 0.0, 17.1], [-1.78, 1.03, 17.83], [-3.56, 0.0, 19.28], [-1.78, 1.03, 20.01], [-3.56, 2.06, 20.73], [-1.81, 1.06, 22.24], [-3.56, 2.12, 22.89], [-3.56, 6.0, 23.77], [-3.56, 2.05, 24.96], [-3.57, 0.17, 25.89], [-1.84, 1.13, 26.48], [-5.34, 5.14, 7.59], [-5.35, 3.08, 8.39], [-3.56, 4.11, 9.12], [-5.34, 3.08, 10.53], [-3.57, 4.11, 11.27], [-5.34, 5.14, 12.0], [-3.56, 4.11, 13.46], [-5.34, 5.14, 14.19], [-5.34, 3.09, 14.92], [-5.34, 5.14, 16.37], [-5.34, 3.09, 17.1], [-3.56, 4.11, 17.83], [-5.34, 3.09, 19.28], [-3.56, 4.11, 20.01], [-5.34, 5.14, 20.73], [-3.56, 4.09, 22.16], [-5.36, 5.14, 22.96], [-5.35, 3.17, 23.68], [-5.47, 5.1, 25.34], [-5.34, 3.07, 25.84], [-3.56, 3.64, 26.89], [-7.12, 2.06, 7.59], [-0.0, 6.16, 8.39], [-5.34, 1.03, 9.12], [-7.12, 6.17, 10.53], [-5.35, 1.03, 11.27], [-0.0, 2.06, 12.0], [-5.34, 1.03, 13.46], [0.0, 2.06, 14.19], [-0.0, 0.0, 14.92], [0.0, 2.06, 16.37], [-0.0, 0.0, 17.1], [-5.34, 1.03, 17.83], [-0.0, 0.0, 19.28], [-5.34, 1.03, 20.01], [0.0, 2.06, 20.73], [-5.31, 1.06, 22.24], [-0.0, 2.07, 22.89], [-0.0, 6.13, 23.63], [-0.0, 2.06, 24.97], [-0.0, 0.22, 25.88], [-5.29, 1.14, 26.48], [-1.78, 5.14, 7.59], [-1.78, 3.08, 8.39], [-7.12, 4.11, 9.12], [-1.78, 3.08, 10.53], [-0.01, 4.11, 11.27], [-1.78, 5.14, 12.0], [-0.0, 4.11, 13.46], [-1.78, 5.14, 14.19], [-1.78, 3.09, 14.92], [-1.78, 5.14, 16.37], [-1.78, 3.09, 17.1], [-0.0, 4.11, 17.83], [-1.78, 3.09, 19.28], [0.0, 4.11, 20.01], [-1.78, 5.14, 20.73], [-0.0, 4.09, 22.17], [-1.77, 5.14, 22.96], [-1.78, 3.17, 23.68], [-1.65, 5.1, 25.34], [-1.78, 3.07, 25.84], [-0.0, 3.38, 27.05], [-0.01, 2.78, 48.41], [-3.57, 3.6, 48.4], [-3.57, 5.48, 47.07], [-0.01, 0.9, 47.07], [-0.01, 3.94, 47.22], [-3.57, 2.44, 47.22], [-1.31, 5.07, 47.26], [-2.27, 1.31, 47.26], [-5.83, 5.07, 47.28], [-4.87, 1.31, 47.27], [-3.57, 3.47, 45.82], [-0.0, 2.91, 45.83], [-3.57, 5.96, 44.88], [-0.0, 0.42, 44.88], [-0.01, 2.43, 43.59], [-3.57, 3.95, 43.58], [-3.57, 0.88, 43.56], [-0.0, 5.51, 43.56], [-4.88, 1.95, 43.56], [-5.82, 4.43, 43.56], [-2.25, 1.95, 43.56], [-1.32, 4.44, 43.56], [-7.12, 0.41, 42.25], [-3.58, 5.97, 42.25], [-0.03, 2.89, 41.32], [-3.55, 3.49, 41.32], [-3.57, 5.51, 40.0], [-0.01, 0.87, 40.0], [-7.12, 3.96, 40.0], [-3.58, 2.42, 40.0], [-1.31, 5.03, 39.99], [-2.26, 1.35, 39.99], [-5.81, 5.05, 40.0], [-4.89, 1.33, 40.0], [-3.55, 3.49, 38.67], [-0.02, 2.88, 38.67], [-3.59, 5.97, 37.75], [-7.11, 0.41, 37.74], [-0.0, 2.42, 36.42], [-3.57, 3.96, 36.42], [-3.56, 0.87, 36.42], [-0.02, 5.51, 36.42], [-4.87, 1.94, 36.41], [-5.83, 4.44, 36.42], [-2.25, 1.96, 36.42], [-1.33, 4.42, 36.42], [-7.12, 0.41, 35.09], [-3.58, 5.97, 35.09], [-0.03, 2.89, 34.17], [-3.55, 3.49, 34.17], [-3.57, 5.5, 32.85], [-0.01, 0.88, 32.85], [-0.01, 3.96, 32.84], [-3.56, 2.42, 32.84], [-1.32, 5.04, 32.83], [-2.26, 1.34, 32.84], [-5.82, 5.04, 32.84], [-4.88, 1.34, 32.85], [-3.57, 3.49, 31.52], [-0.01, 2.88, 31.52], [-3.57, 5.98, 30.61], [-7.12, 0.45, 30.6], [-0.0, 2.43, 29.21], [-3.57, 3.97, 29.24], [-3.56, 0.9, 29.32], [-0.0, 5.46, 29.38], [-4.88, 1.97, 29.27], [-5.8, 4.4, 29.42], [-2.25, 1.97, 29.27], [-1.33, 4.41, 29.41], [-0.0, 0.29, 28.0], [-3.57, 5.97, 28.01]], "relaxed_positions_A": [[-3.56, 2.06, 7.59], [-3.57, 6.16, 8.39], [-1.78, 1.03, 9.12], [-3.56, 6.17, 10.53], [-1.79, 1.03, 11.27], [-3.56, 2.06, 12.0], [-1.78, 1.03, 13.46], [-3.56, 2.06, 14.19], [-3.56, 0.0, 14.92], [-3.56, 2.06, 16.37], [-3.56, 0.0, 17.1], [-1.78, 1.03, 17.83], [-3.56, 0.0, 19.28], [-1.78, 1.03, 20.01], [-3.56, 2.06, 20.73], [-1.81, 1.05, 22.24], [-3.56, 2.12, 22.9], [-3.56, 6.01, 23.77], [-3.56, 2.05, 24.97], [-3.56, 0.16, 25.89], [-1.84, 1.13, 26.47], [-5.34, 5.14, 7.59], [-5.35, 3.08, 8.39], [-3.56, 4.11, 9.12], [-5.34, 3.08, 10.53], [-3.57, 4.11, 11.27], [-5.34, 5.14, 12.0], [-3.56, 4.11, 13.46], [-5.34, 5.14, 14.19], [-5.34, 3.09, 14.92], [-5.34, 5.14, 16.37], [-5.34, 3.09, 17.1], [-3.56, 4.11, 17.83], [-5.34, 3.09, 19.28], [-3.56, 4.11, 20.01], [-5.34, 5.14, 20.73], [-3.56, 4.09, 22.16], [-5.36, 5.14, 22.97], [-5.34, 3.15, 23.67], [-5.48, 5.09, 25.32], [-5.34, 3.07, 25.84], [-3.56, 3.65, 26.89], [-7.12, 2.06, 7.59], [-0.0, 6.16, 8.39], [-5.34, 1.03, 9.12], [-7.12, 6.17, 10.53], [-5.35, 1.03, 11.27], [-0.0, 2.06, 12.0], [-5.34, 1.03, 13.46], [0.0, 2.06, 14.19], [0.0, 0.0, 14.92], [0.0, 2.06, 16.37], [0.0, 0.0, 17.1], [-5.34, 1.03, 17.83], [0.0, 0.0, 19.28], [-5.34, 1.03, 20.01], [0.0, 2.06, 20.73], [-5.31, 1.05, 22.24], [-0.0, 2.07, 22.89], [-0.0, 6.14, 23.64], [-0.0, 2.06, 24.98], [-0.0, 0.23, 25.88], [-5.29, 1.13, 26.48], [-1.78, 5.14, 7.59], [-1.78, 3.08, 8.39], [-7.12, 4.11, 9.12], [-1.78, 3.08, 10.53], [-0.01, 4.11, 11.27], [-1.78, 5.14, 12.0], [0.0, 4.11, 13.46], [-1.78, 5.14, 14.19], [-1.78, 3.09, 14.92], [-1.78, 5.14, 16.37], [-1.78, 3.09, 17.1], [0.0, 4.11, 17.83], [-1.78, 3.09, 19.28], [0.0, 4.11, 20.01], [-1.78, 5.14, 20.73], [-0.0, 4.1, 22.17], [-1.77, 5.14, 22.97], [-1.78, 3.15, 23.67], [-1.65, 5.09, 25.32], [-1.79, 3.07, 25.84], [-0.0, 3.36, 27.06], [-0.01, 2.79, 48.41], [-3.57, 3.6, 48.41], [-3.57, 5.49, 47.07], [-0.01, 0.9, 47.07], [-0.0, 3.94, 47.22], [-3.57, 2.45, 47.22], [-1.31, 5.07, 47.27], [-2.26, 1.31, 47.27], [-5.83, 5.08, 47.28], [-4.87, 1.32, 47.27], [-3.57, 3.48, 45.83], [-0.0, 2.91, 45.83], [-3.57, 5.97, 44.88], [-0.0, 0.43, 44.88], [-0.0, 2.44, 43.59], [-3.57, 3.96, 43.59], [-3.57, 0.88, 43.56], [-0.0, 5.51, 43.57], [-4.88, 1.96, 43.56], [-5.82, 4.43, 43.56], [-2.25, 1.95, 43.56], [-1.32, 4.44, 43.56], [-7.11, 0.41, 42.25], [-3.58, 5.98, 42.25], [-0.03, 2.9, 41.33], [-3.54, 3.5, 41.33], [-3.56, 5.51, 40.0], [-0.01, 0.88, 40.0], [-7.12, 3.96, 40.0], [-3.58, 2.43, 40.0], [-1.31, 5.03, 40.0], [-2.26, 1.36, 40.0], [-5.81, 5.05, 40.0], [-4.89, 1.34, 40.0], [-3.55, 3.5, 38.67], [-0.02, 2.89, 38.67], [-3.59, 5.98, 37.75], [-7.11, 0.41, 37.75], [-0.0, 2.43, 36.42], [-3.57, 3.97, 36.42], [-3.56, 0.88, 36.42], [-0.01, 5.52, 36.42], [-4.87, 1.95, 36.42], [-5.82, 4.44, 36.42], [-2.24, 1.97, 36.42], [-1.33, 4.42, 36.43], [-7.11, 0.41, 35.1], [-3.58, 5.98, 35.09], [-0.03, 2.9, 34.17], [-3.54, 3.5, 34.17], [-3.57, 5.51, 32.86], [-0.0, 0.89, 32.86], [-0.01, 3.96, 32.84], [-3.56, 2.43, 32.85], [-1.32, 5.05, 32.83], [-2.25, 1.34, 32.84], [-5.81, 5.04, 32.85], [-4.88, 1.35, 32.86], [-3.57, 3.5, 31.52], [-0.0, 2.89, 31.52], [-3.57, 6.0, 30.62], [-7.12, 0.45, 30.61], [-0.0, 2.44, 29.21], [-3.56, 3.98, 29.24], [-3.56, 0.9, 29.32], [-0.0, 5.47, 29.37], [-4.88, 1.98, 29.27], [-5.79, 4.42, 29.4], [-2.25, 1.98, 29.27], [-1.33, 4.42, 29.41], [-0.0, 0.3, 28.0], [-3.56, 5.97, 28.01]], "largest_force_eV_per_A": 0.011}, "run_times": ["structure search with the learned potential PET-MAD and D3 (156 atoms): 313 s on 16 vCPUs (Intel Xeon).", "r²SCAN+rVV10 potentials and edges of a bulk crystal in our DFT code, 2 runs (3 to 12 atoms): 7 to 9 s each on 16 vCPUs (AMD EPYC, Intel Xeon).", "HSE06 band edges of a bulk crystal in our DFT code, 2 runs (3 to 12 atoms): 8 to 21 s each on 16 vCPUs (Intel Xeon).", "r²SCAN+rVV10 relaxation of a slab in our DFT code, 3 runs (72 to 156 atoms): 41 to 536 s each on 16 vCPUs (AMD EPYC, Intel Xeon).", "r²SCAN+rVV10 single point of a slab in our DFT code, 3 runs (72 to 156 atoms): 30 to 229 s each on 16 vCPUs (AMD EPYC)."]}